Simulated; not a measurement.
{"reaction": "HfCl4 + (CH3)2NNH2 → Hf(CH3N(CH3)NH)Cl3 + HCl", "what": "Protolysis in the gas: the CH3N(CH3)NH of (CH3)2NNH2 takes the place of Cl on Hf, and that leaves with its H.", "about": "One reaction of two uncharged molecules in the gas. The first is a precursor for atomic layer or chemical vapour deposition, a fragment of one or the product of its earlier exchanges, and the other a co-reactant, etchant, by-product or radical that it may meet. Such reactions run where doses overlap, and are only analogues of those on a surface. The reaction was listed by rule, so the same pair may react faster in another way, and its molecules may never have been made. Each is taken as a monomer, though some, such as BH3 and many of Al's, dimerise. Formulas show which atoms are joined, and no multiple bonds.", "method": {"program": "PySCF 2.15.1, in Gaussian basis sets with density fitting. Elements beyond Kr have scalar-relativistic core potentials, and lighter ones no relativity.", "search": "The learned potential OrbMol-v2 searched each molecule's shapes, conformers and spins. It sought the path from random guesses with the bonds half made, and by drawing the free molecules together, and followed each saddle down on both sides. Isomers of one complex are taken to interconvert freely.", "structures": "The lowest few forms of each molecule and the lowest path's saddles were relaxed in ωB97X-D3(BJ), in def2-TZVP with def2-SVP on C and H. So were that path's intermediates, and the reactants' complex and the deepest one where the potential binds them by over 34 kJ/mol, in one whole spin. That functional also gave the harmonic vibrations (by finite differences), the dipoles, the Mayer bond orders and the Hirshfeld charges, whose free atoms are spherical, spin-restricted Hartree–Fock ones.", "energies": "Single points on those structures in def2-TZVPD, with no counterpoise correction. ωB97M-V is the main method, and each molecule has the spin that is lowest in it. Open shells are unrestricted, and so is a singlet saddle, pair's complex or molecule with a partly filled d shell, where ωB97X-D3(BJ) finds that lower. Those states were tested for stability only in that functional, from which the others start. The d⁰ molecules of Cr, Ru and Os were tested too, unless a doubt says otherwise, but are taken as open shells only where all four functionals prefer that by 8 kJ/mol or more, since exact exchange favours it. Other singlet molecules are restricted and untested. r²SCAN has no exact exchange, and usually puts barriers too low. Spin–orbit coupling is left out, but for the levels of free O, OH and halogen atoms, which are from separate first-order PBE0 runs in our DFT code.", "CCSD(T)": "On restricted Hartree–Fock orbitals with a frozen core, in def2-TZVPP, plus MP2's change on going to def2-QZVPP. It isn't extrapolated to a complete basis. Transition metals' outer s and p shells, and the d shells of Ga to Br and In to I, are correlated in these valence bases with no counterpoise correction, which overbinds their saddles and complexes (by up to 26 kJ/mol, or 39%, in a few tests in MP2).", "thermal_terms": "Ideal gases at 1 bar, of rigid rotors with unscaled harmonic vibrations, each in one conformer. The entropy of modes under about 100 cm⁻¹ is damped by Grimme's formula. All the methods share these terms.", "rates": "Transition-state theory from the free reactants over each saddle, with Eckart's tunnelling. That is in series with their meeting, as hard spheres 5 Å across, and with the products' parting, by detailed balance with such a meeting (or for a single product, with its falling apart at kT/h). They're forward rates, in the limit of high pressure, with any complex in a steady state. An error of 10 kJ/mol changes one eightfold at 300 °C. The shared entropies' error can be tenfold too, and isn't in the spread."}, "known_errors": ["Against measurements on small molecules, ωB97M-V missed three of our five marks. Its reaction enthalpies are off by 7 kJ/mol on average (8%) in 27 cases with no transition metal, which passed, and by 20 (24%) in 14 with one, which missed. Its 16 rates of abstraction are off threefold on average, which passed. Its 12 other rates are off twentyfold, and their changes between like cases by 106%, which missed. The worst are its only two of transition metals: Ti(NMe2)4 with NH3 is ten million times too slow, for no known reason, and Fe(CO)4 with H2, which changes spin, 20,000 times too fast. Its 20 activation energies are off by 7 kJ/mol (42%), which missed. In that order CCSD(T), which lacks that Ti case, is off by 6%, 16%, elevenfold, eightfold and 21%. Four more cases have no calculated rate. Nearly all the rates are of silanes and germanes, and none is of Mo, W, Ru, Rh or Ir, nor of an exchange between centres, a silylation, an addition to an oxo or a transfer of O.", "In 47 random cases with a rate, most of them small, a separate search from other random starts gave one over ten times higher in 1 (2%), by 300,000 times, and over ten times lower in 2.", "DFT refines only the potential's lowest saddle for a stage, unless that fails. "], "molecules": {"HfCl4": {"spin": "singlet", "reacting_bonds": ["Hf–Cl 2.31 Å, order 1.17"], "charges_e": ["Hf +0.66"], "dipole_D": 0.0, "symmetry_number": 12}, "(CH3)2NNH2": {"spin": "singlet", "reacting_bonds": ["H–N 1.01 Å, order 0.99"], "dipole_D": 1.7, "symmetry_number": 1}, "Hf(CH3N(CH3)NH)Cl3": {"spin": "singlet", "reacting_bonds": ["Hf–N 2.00 Å, order 1.03; summed over that group's 2 donor atoms, 1.40"], "charges_e": ["Hf +0.62"], "dipole_D": 5.91, "symmetry_number": 1}, "HCl": {"spin": "singlet", "reacting_bonds": ["H–Cl 1.28 Å, order 0.99"], "dipole_D": 1.26, "symmetry_number": 1}}, "reaction_enthalpy_at_298_K_kJ_mol": {"ωB97M-V": 8.0, "PW6B95-D3(BJ)": 12.1, "PBE0-D3(BJ)": 14.2, "r²SCAN-D4": 15.6, "CCSD(T)": 0.1, "range": "15.5 kJ/mol, 155% of their mean size", "signs": "too near zero to tell"}, "of_which_zero_point_kJ_mol": -12.6, "reaction_entropy_at_298_K_J_mol_K": -22.7, "ωB97M-V_reaction_free_energy_at_1_bar_kJ_mol": {"100 °C": 16.7, "200 °C": 19.1, "300 °C": 21.3, "400 °C": 23.4}, "paths": [{"whole_spin": "singlet", "tries": 128, "path": "The lowest found. A lower one may exist.", "stages": [{"imaginary_mode_cm-1": "75i", "enthalpy_over_the_free_reactants_at_298_K_kJ_mol": {"ωB97M-V": 7.7, "PW6B95-D3(BJ)": 10.8, "PBE0-D3(BJ)": 8.7, "r²SCAN-D4": 9.1, "CCSD(T)": 1.3, "range": "9.5 kJ/mol, of values near zero", "signs": "too near zero to tell"}, "of_which_zero_point_kJ_mol": -7.3, "entropy_at_298_K_J_mol_K": -171.3, "parting": ["Hf–Cl 3.12 Å, order 0.23", "H–N 1.75 Å, order 0.10"], "forming": ["Hf–N 2.08 Å, order 0.81; summed over that group's 2 donor atoms, 1.20", "H–Cl 1.34 Å, order 0.83"], "charge_on_the_first_reactants_atoms_e": -0.16, "structure_Å": "Hf 0.00 0.00 0.00; Cl -1.95 0.98 0.87; Cl 1.68 1.51 -0.67; Cl 0.85 -1.02 1.93; Cl -1.28 1.14 -2.61; C 1.14 -2.98 -0.83; H 0.82 -3.80 -1.51; H 0.70 -3.13 0.16; H 2.23 -2.99 -0.74; N 0.71 -1.69 -1.38; C 1.26 -1.46 -2.72; H 0.89 -2.22 -3.42; H 0.98 -0.46 -3.07; H 2.36 -1.50 -2.66; N -0.70 -1.48 -1.28; H -1.24 -0.17 -2.32; H -1.25 -2.32 -1.37"}], "lowest_complexes_found": [{"what": "the reactants' complex", "enthalpy_over_the_free_reactants_at_298_K_kJ_mol": {"ωB97M-V": -110.6, "PW6B95-D3(BJ)": -105.6, "PBE0-D3(BJ)": -104.1, "r²SCAN-D4": -101.6, "range": "9.0 kJ/mol, 9% of their mean size", "signs": "agree"}, "entropy_at_298_K_J_mol_K": -175.0, "parting": ["Hf–Cl 2.41 Å, order 0.92", "H–N 1.01 Å, order 0.94"], "forming": ["Hf–N 2.36 Å, order 0.38; summed over that group's 2 donor atoms, 0.70", "H–Cl 2.82 Å, order 0.00"], "charge_on_the_first_reactants_atoms_e": -0.4}]}], "rates": {"°C": [100, 200, 300, 400], "log10_rate_constant_cm3_per_molecule_and_s": {"ωB97M-V": [-16.5, -16.1, -15.9, -15.6], "PW6B95-D3(BJ)": [-16.9, -16.5, -16.1, -15.9], "PBE0-D3(BJ)": [-16.6, -16.3, -16.0, -15.7], "r²SCAN-D4": [-16.7, -16.3, -16.0, -15.7], "CCSD(T)": [-15.6, -15.4, -15.3, -15.1], "range": [1.3, 1.1, 0.8, 0.8]}, "ωB97M-V_log10_chance_per_collision": [-7.0, -6.7, -6.5, -6.3], "ωB97M-V_limited_at_300_°C_by": "a saddle", "ωB97M-V_tunnelling_factor_at_the_highest_saddle": [1.0, 1.0, 1.0, 1.0]}, "run_times": ["search over shapes, conformers and spins, with the learned potential OrbMol-v2, 4 runs (2 to 15 atoms): 10 to 62 s each on 4 vCPUs (AMD EPYC, Intel Xeon).", "ωB97X-D3(BJ) relaxations and vibrations, and single points in four functionals, in PySCF, 2 runs (5 to 15 atoms): 181 to 931 s each on 8 vCPUs (AMD EPYC).", "ωB97X-D3(BJ) relaxations and vibrations, and single points in four functionals, in PySCF, 2 runs (2 to 12 atoms): 8 to 291 s each on 4 vCPUs (AMD EPYC).", "search for a reaction's path, with the learned potential OrbMol-v2, 2 runs (17 atoms): 391 to 492 s each on 16 vCPUs (AMD EPYC).", "ωB97X-D3(BJ) saddle search and vibrations, and single points in four functionals, in PySCF (17 atoms): 895 s on 16 vCPUs (AMD EPYC).", "ωB97X-D3(BJ) relaxation of a complex, its vibrations, and single points in four functionals, in PySCF (17 atoms): 1,657 s on 16 vCPUs (AMD EPYC).", "CCSD(T) in a triple-zeta basis, and MP2 in that and a quadruple-zeta one, in PySCF, 2 runs (15 to 17 atoms): 2,302 to 6,651 s each on 32 vCPUs (AMD EPYC).", "CCSD(T) in a triple-zeta basis, and MP2 in that and a quadruple-zeta one, in PySCF, 2 runs (5 to 12 atoms): 256 to 357 s each on 8 vCPUs (AMD EPYC).", "CCSD(T) in a triple-zeta basis, and MP2 in that and a quadruple-zeta one, in PySCF (2 atoms): 4 s on 4 vCPUs (AMD EPYC)."]}